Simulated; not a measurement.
{"material": "I-43d Bi₄Ge₃O₁₂(110) on Cmc2₁ Y₃GaO₆(110)", "family": "junctions of semiconductors and insulators", "design": {"substrate": "Y3GaO6", "film": "Bi4Ge3O12", "fit": 1}, "method": "One abrupt interface between two stoichiometric slabs in vacuum, at 0 K, with the film strained to the substrate. Indices are on the axes of each space group's standard setting. Each crystal was relaxed beforehand in r²SCAN+rVV10 in VASP. The learned potential PET-MAD ranked its faces and endings, and with D3 chose the arrangement, and but for magnetic metals and some other magnets set the film's thinning and inner displacements and each slab's far face, which DFT holds as they are. r²SCAN+rVV10 in our DFT code (PAW, 480 eV, dipole correction) relaxed up to 6 Å on each side of the interface, and the same atoms of each slab alone, for up to three pairs of endings. The values are those of the pair with the highest work of separation less the cost of its two cuts, which is the potential's less what the bare slabs gain in DFT. Band edges are those of the unstrained bulk crystals in HSE06, plus any spin–orbit shift, lined up by the atoms' potentials in each slab's middle, and followed to the interface along any field there. The spin–orbit shifts of Bi₄Ge₃O₁₂ are HSE06's own, on that build. They're how far the whole zone's edges move, against the mean potential, when the coupling is turned on. The spin–orbit shifts of Y₃GaO₆ are from r²SCAN in VASP.", "check_against_measurements": {"summary": "The valence offsets were compared with published measurements on 103 pairs, whatever face was measured, and the conduction offsets on 40, many of them derived from measured gaps. They were 0.91 and 0.93 eV off (root mean square). Half of the valence offsets were within 0.38 eV, but 19 missed by over 1 eV, and the worst by 3.9 eV. Sorted afterwards, those with a face that is said to be made neutral by a partly filled plane, or with a warning of a field, did no better than predicting no change, and those with a gap of over 6 eV were about 1.2 eV off. The work and the dipole are unchecked. About a fifth of the library was added after this comparison: most of its magnets, ordered alloys and semimetals, every crystal of over 24 atoms, and those with Pr, Nd or a noble gas.", "properties": {"valence offset": {"bar": "missed, with a mean error in a change of 0.92 eV, against a bar of 0.35 and 1.76 for predicting no change", "least_change_taken_as_resolved": "0.95 eV"}, "conduction offset": {"bar": "missed, with a mean error in a change of 0.70 eV, against a bar of 0.35 and 1.42 for predicting no change", "least_change_taken_as_resolved": "0.95 eV"}}}, "warnings": ["Only those faces of Bi₄Ge₃O₁₂ that have small cells were tried, so it may have one of lower energy.", "Nothing tests how far the two crystals would react in time, or whether this interface could be grown. Other faces, endings or oxygen contents can give very different values."], "caution": "Some of these results are doubtful; see the notes after them.", "substrate": {"formula": "Y3GaO6", "space_group": "Cmc2_1", "lattice_lengths_A": [8.82, 11.061, 5.396], "face": "(110)", "cells_in_the_ending": 1, "outer_planes_before_relaxing": "O, YO at 0.4 Å, GaO at 1.1 Å, YO at 1.9 Å", "on_the_relaxed_bare_face": "each element's outermost atom lies at a depth of 0.0 Å for O, 0.3 Å for Y and 0.7 Å for Ga", "hse06_gap_eV": 5.43, "r2scan_rvv10_gap_without_spin_orbit_coupling_eV": 4.34, "spin_orbit_coupling_included": true, "bare_ionisation_energy_eV": 6.37, "bare_electron_affinity_eV": 0.93}, "film": {"formula": "Bi4Ge3O12", "space_group": "I-43d", "lattice_lengths_A": [10.468, 10.468, 10.468], "face": "(110)", "cells_in_the_ending": 1, "outer_planes_before_relaxing": "O, Bi at 0.6 Å, O at 1.0 Å, GeO₂ at 1.7 Å (the cut goes through a plane of GeO₂, and leaves it partly filled, with O)", "on_the_relaxed_bare_face": "each element's outermost atom lies at a depth of 0.0 Å for O, 0.6 Å for Bi and 1.1 Å for Ge", "note": "The lattice lengths are the unstrained crystal's, and the bare levels the strained film's.", "hse06_gap_eV": 4.44, "r2scan_rvv10_gap_without_spin_orbit_coupling_eV": 4.15, "spin_orbit_coupling_included": true, "bare_ionisation_energy_eV": 7.4, "bare_electron_affinity_eV": 2.96}, "fit": "1 cell of Bi₄Ge₃O₁₂(110) on 2 of Y₃GaO₆(110), with [1-11] along [1-12], in 76.3 Å² and 215 atoms; the film is strained by +3.1% and −4.4% in the plane and +0.9% along its normal", "values": {"valence_offset_eV": 0.22, "conduction_offset_eV": -0.78, "work_of_separation_J_per_m2": null, "shortest_distance_across_A": 2.19, "interface_dipole_eV": null, "alignment": "straddling (type I), with the lower conduction edge in Bi₄Ge₃O₁₂ and the higher valence edge in Bi₄Ge₃O₁₂"}, "standard_errors": {"work_of_separation_J_per_m2": null, "valence_offset_eV": 0.05, "conduction_offset_eV": 0.05, "interface_dipole_eV": null, "shortest_distance_across_A": 0.19}, "definitions": {"valence_offset_eV": "The film's valence edge less the substrate's.", "conduction_offset_eV": "The film's conduction edge less the substrate's.", "work_of_separation_J_per_m2": "The energy to part the interface into two relaxed slabs, with the film still strained.", "shortest_distance_across_A": "The shortest distance between an atom of the substrate and one of the film.", "interface_dipole_eV": "How far joining raises the film's levels against the substrate's, from where a common vacuum level puts them.", "standard_errors": "Rough allowances for tied endings, a field in a slab, charge in r²SCAN's bands or a semimetal's gap on the k-mesh. They aren't statistical, and leave out the method's own error."}, "search": ["Y₃GaO₆ ends, before relaxing and in one cell of its face, in O, YO at 0.4 Å, GaO at 1.1 Å, YO at 1.9 Å", "Bi₄Ge₃O₁₂ ends, before relaxing and in one cell of its face, in O, Bi at 0.6 Å, O at 1.0 Å, GeO₂ at 1.7 Å (the cut goes through a plane of GeO₂, and leaves it partly filled, with O)"], "other_endings": null, "bonding": "shortest distance across 2.19 Å (Bi–O, the film's atom first); contacts within 1.17 times their covalent radii and 0.7 Å of both atoms' shortest: Bi–O 5.2 per nm² at 2.19–2.41 Å, O–Y 6.6 per nm² at 2.30–2.44 Å, Ge–Y 1.3 per nm² at 3.02 Å", "structure": {"cell_A": [[5.396, 7.073, 0.0], [-5.396, 7.073, 0.0], [0.0, 0.0, 53.76]], "symbols": "O Y O Ga O Y O O Y O O Y O O Y O Ga O Y O O Y O Ga O Y O O Y O O Y O O Y O Ga O Y O O Y O Ga O Y O O Y O O Y O O Y O Ga O Y O O Y O Ga O Y O O Y O O Y O O Y O Ga O Y O O Y O Ga O Y O O Y O O Y O O Y O Ga O Y O O Y O Ga O Y O O Y O O Y O O Y O Ga O Y O O Bi O Ge O O Bi O O Ge O O Bi O O Ge O O Bi Bi O O Ge O O Bi O O Ge O O Bi O O Ge O O Bi Bi O O Ge O O Bi O O Ge O O Bi O O Ge O O Bi Bi O O Ge O O Bi O O Ge O O Bi O O Ge O O Bi Bi O O Ge O O Bi O O Ge O O Bi O O Ge O Bi O", "substrate_atoms": 120, "positions_from_the_learned_potential_A": [[1.51, 6.77, 7.25], [2.26, 4.75, 7.53], [1.37, 2.82, 7.49], [-3.19, 8.33, 7.98], [-1.4, 8.45, 8.31], [-0.22, 13.74, 8.91], [-1.47, 11.81, 8.8], [1.18, 4.93, 9.35], [-0.04, 3.0, 9.44], [-4.13, 8.16, 9.67], [3.99, 6.8, 10.81], [2.69, 4.8, 10.97], [-1.48, 10.0, 11.18], [1.21, 3.19, 11.48], [-2.96, 8.41, 11.58], [1.4, 6.39, 12.19], [4.98, 6.58, 12.36], [-1.39, 12.17, 12.96], [-0.25, 10.22, 13.08], [-1.2, 7.91, 13.42], [-3.89, 8.59, 13.96], [2.45, 6.28, 14.29], [1.31, 4.33, 14.42], [-3.12, 9.92, 15.02], [-1.3, 10.11, 15.18], [-0.25, 8.1, 15.75], [3.92, 6.24, 15.91], [1.22, 6.53, 16.15], [0.0, 4.61, 16.43], [1.31, 2.59, 16.6], [-1.39, 8.41, 17.67], [2.7, 6.38, 17.84], [-1.48, 11.54, 18.13], [1.22, 4.76, 18.36], [-2.95, 9.97, 18.53], [-3.99, 7.96, 19.1], [-0.42, 8.15, 19.25], [4.01, 6.67, 19.86], [-0.25, 11.79, 19.98], [-1.2, 9.49, 20.32], [1.5, 3.09, 20.85], [-2.95, 7.85, 21.19], [1.31, 5.9, 21.31], [2.28, 4.43, 21.93], [-1.3, 11.68, 22.07], [-0.27, 9.68, 22.66], [-1.47, 7.83, 22.8], [-4.16, 8.04, 23.09], [0.02, 6.21, 23.33], [1.31, 4.18, 23.5], [-1.36, 9.98, 24.62], [-2.68, 8.01, 24.83], [3.92, 6.08, 25.07], [1.24, 6.39, 25.28], [2.41, 4.43, 25.51], [1.35, 2.37, 25.83], [-0.41, 9.8, 26.22], [-1.28, 8.31, 26.84], [-0.3, 13.34, 27.03], [-1.16, 11.27, 27.12], [-3.88, 6.77, 7.25], [-3.14, 4.75, 7.53], [1.37, 9.89, 7.49], [2.21, 8.33, 7.98], [3.99, 8.45, 8.31], [-0.22, 6.66, 8.91], [-1.47, 4.74, 8.8], [1.18, 12.0, 9.35], [-0.04, 10.07, 9.44], [1.27, 8.16, 9.67], [-1.4, 6.8, 10.81], [-2.71, 4.8, 10.97], [-1.48, 2.92, 11.18], [1.21, 10.26, 11.48], [2.44, 8.41, 11.58], [-4.0, 6.39, 12.19], [-0.42, 6.58, 12.36], [-1.39, 5.1, 12.96], [-0.25, 3.15, 13.08], [4.2, 7.91, 13.42], [1.5, 8.59, 13.96], [-2.95, 6.28, 14.29], [1.31, 11.4, 14.42], [2.28, 9.92, 15.02], [-1.3, 3.04, 15.18], [-0.25, 1.02, 15.75], [-1.48, 6.24, 15.91], [-4.18, 6.53, 16.15], [0.0, 11.69, 16.43], [1.31, 9.66, 16.6], [4.01, 8.41, 17.67], [-2.7, 6.38, 17.84], [-1.48, 4.47, 18.13], [1.22, 11.84, 18.36], [2.45, 9.97, 18.53], [1.4, 7.96, 19.1], [-0.42, 1.08, 19.25], [-1.39, 6.67, 19.86], [-0.25, 4.72, 19.98], [-1.2, 2.41, 20.32], [1.5, 10.16, 20.85], [2.45, 7.85, 21.19], [-4.09, 5.9, 21.31], [-3.11, 4.43, 21.87], [-1.3, 4.6, 22.09], [-0.21, 2.56, 22.63], [3.93, 7.76, 22.78], [1.24, 8.13, 23.05], [-0.02, 13.24, 23.39], [1.29, 11.27, 23.43], [-1.38, 2.82, 24.49], [2.71, 7.94, 24.72], [-1.43, 6.12, 25.01], [-4.17, 6.26, 25.52], [-2.84, 4.48, 25.21], [1.43, 9.7, 26.05], [-0.38, 2.67, 26.06], [4.0, 8.28, 26.81], [-0.19, 6.42, 26.91], [-1.44, 3.97, 26.93], [-4.39, 6.09, 46.51], [2.04, 5.84, 45.98], [1.99, 8.05, 46.0], [-0.12, 12.46, 45.42], [-1.05, 10.98, 45.66], [3.85, 6.28, 44.8], [-2.46, 6.13, 45.12], [0.51, 6.48, 44.57], [1.42, 3.99, 44.75], [1.23, 8.11, 44.45], [1.16, 12.4, 44.11], [0.2, 9.39, 43.9], [-1.82, 10.11, 43.86], [-0.43, 2.05, 43.99], [-1.61, 4.52, 43.94], [-0.01, 3.7, 43.75], [-2.3, 7.53, 43.45], [2.24, 8.09, 43.0], [4.33, 7.59, 42.72], [1.71, 10.89, 42.56], [-0.6, 11.27, 42.29], [0.51, 4.06, 42.08], [-2.85, 7.27, 41.77], [-4.24, 8.29, 41.56], [-3.45, 5.67, 41.44], [0.75, 6.39, 41.46], [2.88, 5.99, 41.28], [3.86, 9.02, 41.02], [-1.53, 11.7, 40.85], [-1.54, 7.43, 40.62], [-2.48, 10.28, 40.45], [0.72, 2.84, 40.22], [1.67, 10.52, 40.18], [1.2, 7.89, 39.93], [2.52, 9.03, 39.89], [0.57, 5.22, 39.62], [-0.6, 12.11, 39.42], [-3.83, 5.26, 38.99], [-1.13, 8.79, 38.95], [-3.3, 8.58, 38.53], [3.28, 8.75, 38.32], [-0.17, 5.49, 38.05], [-1.5, 4.35, 38.01], [-1.02, 6.99, 37.76], [3.42, 6.37, 37.72], [0.22, 13.82, 37.49], [1.16, 10.97, 37.33], [-4.23, 8.17, 37.09], [1.14, 5.42, 36.88], [0.17, 2.48, 36.69], [-1.98, 2.89, 36.5], [-0.85, 9.27, 36.47], [-1.56, 11.88, 36.27], [-0.15, 10.84, 36.16], [3.27, 7.59, 35.89], [-3.29, 7.85, 35.65], [-1.13, 7.54, 35.23], [1.57, 4.0, 35.24], [-0.59, 4.3, 34.83], [0.58, 11.13, 34.59], [2.54, 7.3, 34.32], [1.14, 8.34, 34.21], [1.84, 5.74, 34.01], [-4.68, 6.42, 33.98], [-2.53, 6.01, 33.79], [-1.56, 8.96, 33.6], [-1.59, 4.56, 33.44], [3.81, 7.36, 33.11], [2.86, 10.19, 33.18], [0.74, 9.9, 32.76], [1.94, 3.6, 32.75], [-4.3, 8.09, 32.68], [-2.87, 9.07, 32.44], [0.76, 12.4, 31.96], [-0.7, 4.85, 31.96], [2.0, 5.38, 31.59], [-1.07, 1.77, 31.49], [2.18, 8.88, 30.85], [-2.31, 8.65, 30.83], [-0.11, 12.71, 30.43], [-1.48, 11.55, 30.53], [4.31, 7.08, 30.36], [-1.85, 6.28, 30.76], [0.06, 7.19, 31.09], [1.37, 4.0, 30.1], [0.86, 8.17, 29.88], [0.8, 12.75, 28.96], [0.04, 9.61, 29.34], [-2.02, 10.04, 29.03], [-0.71, 2.64, 29.18], [-0.88, 5.59, 29.0], [0.15, 4.13, 28.85], [1.44, 7.42, 28.42], [2.72, 9.55, 28.07], [1.1, 4.53, 27.43]], "relaxed_positions_A": [[1.51, 6.77, 7.25], [2.26, 4.75, 7.53], [1.37, 2.82, 7.49], [-3.19, 8.33, 7.98], [-1.4, 8.45, 8.31], [-0.22, 13.74, 8.91], [-1.47, 11.81, 8.8], [1.18, 4.93, 9.35], [-0.04, 3.0, 9.44], [-4.13, 8.16, 9.67], [3.99, 6.8, 10.81], [2.69, 4.8, 10.97], [-1.48, 10.0, 11.18], [1.21, 3.19, 11.48], [-2.96, 8.41, 11.58], [1.4, 6.39, 12.19], [4.98, 6.58, 12.36], [-1.39, 12.17, 12.96], [-0.25, 10.22, 13.08], [-1.2, 7.91, 13.42], [-3.89, 8.59, 13.96], [2.45, 6.28, 14.29], [1.31, 4.33, 14.42], [-3.12, 9.92, 15.02], [-1.3, 10.11, 15.18], [-0.25, 8.1, 15.75], [3.92, 6.24, 15.91], [1.22, 6.53, 16.15], [0.0, 4.61, 16.43], [1.31, 2.59, 16.6], [-1.39, 8.41, 17.67], [2.7, 6.38, 17.84], [-1.48, 11.54, 18.13], [1.22, 4.76, 18.36], [-2.95, 9.97, 18.53], [-3.99, 7.96, 19.1], [-0.42, 8.15, 19.25], [4.01, 6.67, 19.86], [-0.25, 11.79, 19.98], [-1.2, 9.49, 20.32], [1.5, 3.09, 20.85], [-2.95, 7.85, 21.19], [1.31, 5.9, 21.31], [2.27, 4.43, 21.93], [-1.31, 11.69, 22.08], [-0.27, 9.68, 22.65], [-1.47, 7.83, 22.81], [-4.16, 8.04, 23.09], [0.02, 6.22, 23.33], [1.31, 4.18, 23.5], [-1.35, 9.99, 24.62], [-2.67, 8.0, 24.82], [3.92, 6.08, 25.07], [1.24, 6.39, 25.27], [2.41, 4.43, 25.51], [1.35, 2.36, 25.82], [-0.4, 9.81, 26.22], [-1.28, 8.32, 26.85], [-0.29, 13.34, 27.02], [-1.16, 11.27, 27.13], [-3.88, 6.77, 7.25], [-3.14, 4.75, 7.53], [1.37, 9.89, 7.49], [2.21, 8.33, 7.98], [3.99, 8.45, 8.31], [-0.22, 6.66, 8.91], [-1.47, 4.74, 8.8], [1.18, 12.0, 9.35], [-0.04, 10.07, 9.44], [1.27, 8.16, 9.67], [-1.4, 6.8, 10.81], [-2.71, 4.8, 10.97], [-1.48, 2.92, 11.18], [1.21, 10.26, 11.48], [2.44, 8.41, 11.58], [-4.0, 6.39, 12.19], [-0.42, 6.58, 12.36], [-1.39, 5.1, 12.96], [-0.25, 3.15, 13.08], [4.2, 7.91, 13.42], [1.5, 8.59, 13.96], [-2.95, 6.28, 14.29], [1.31, 11.4, 14.42], [2.28, 9.92, 15.02], [-1.3, 3.04, 15.18], [-0.25, 1.02, 15.75], [-1.48, 6.24, 15.91], [-4.18, 6.53, 16.15], [0.0, 11.69, 16.43], [1.31, 9.66, 16.6], [4.01, 8.41, 17.67], [-2.7, 6.38, 17.84], [-1.48, 4.47, 18.13], [1.22, 11.84, 18.36], [2.45, 9.97, 18.53], [1.4, 7.96, 19.1], [-0.42, 1.08, 19.25], [-1.39, 6.67, 19.86], [-0.25, 4.72, 19.98], [-1.2, 2.41, 20.32], [1.5, 10.16, 20.85], [2.45, 7.85, 21.19], [-4.09, 5.9, 21.31], [-3.11, 4.43, 21.87], [-1.3, 4.61, 22.09], [-0.21, 2.56, 22.62], [3.93, 7.76, 22.79], [1.24, 8.13, 23.05], [-0.01, 13.24, 23.39], [1.29, 11.26, 23.43], [-1.38, 2.83, 24.48], [2.72, 7.95, 24.72], [-1.43, 6.12, 25.02], [-4.16, 6.26, 25.51], [-2.83, 4.48, 25.2], [1.44, 9.7, 26.05], [-0.37, 2.68, 26.06], [4.0, 8.28, 26.8], [-0.18, 6.42, 26.9], [-1.44, 3.97, 26.93], [-4.4, 6.09, 46.49], [2.03, 5.85, 45.96], [1.98, 8.05, 45.98], [-0.13, 12.47, 45.4], [-1.06, 10.98, 45.65], [3.84, 6.29, 44.78], [-2.48, 6.14, 45.1], [0.5, 6.48, 44.55], [1.41, 4.0, 44.74], [1.22, 8.12, 44.43], [1.15, 12.4, 44.09], [0.19, 9.39, 43.88], [-1.83, 10.11, 43.85], [-0.44, 2.05, 43.98], [-1.62, 4.52, 43.93], [-0.02, 3.7, 43.73], [-2.32, 7.54, 43.43], [2.23, 8.1, 42.98], [4.32, 7.59, 42.71], [1.7, 10.9, 42.54], [-0.61, 11.28, 42.27], [0.5, 4.07, 42.07], [-2.86, 7.28, 41.76], [-4.26, 8.29, 41.55], [-3.46, 5.67, 41.43], [0.73, 6.4, 41.44], [2.87, 6.0, 41.26], [3.85, 9.03, 41.01], [-1.54, 11.7, 40.84], [-1.55, 7.44, 40.6], [-2.49, 10.28, 40.44], [0.71, 2.84, 40.21], [1.66, 10.53, 40.16], [1.18, 7.89, 39.92], [2.51, 9.03, 39.87], [0.56, 5.22, 39.61], [-0.61, 12.12, 39.4], [-3.84, 5.26, 38.97], [-1.14, 8.8, 38.94], [-3.31, 8.59, 38.51], [3.26, 8.76, 38.31], [-0.19, 5.5, 38.04], [-1.51, 4.36, 37.99], [-1.03, 6.99, 37.75], [3.41, 6.37, 37.7], [0.21, 13.83, 37.47], [1.14, 10.97, 37.31], [-4.24, 8.17, 37.08], [1.13, 5.43, 36.86], [0.16, 2.49, 36.67], [-1.99, 2.89, 36.48], [-0.86, 9.28, 36.45], [-1.57, 11.88, 36.25], [-0.17, 10.84, 36.14], [3.26, 7.59, 35.87], [-3.3, 7.85, 35.63], [-1.14, 7.54, 35.22], [1.56, 4.0, 35.23], [-0.6, 4.31, 34.81], [0.56, 11.13, 34.57], [2.53, 7.31, 34.3], [1.12, 8.35, 34.19], [1.83, 5.74, 33.99], [-4.69, 6.43, 33.97], [-2.54, 6.01, 33.77], [-1.57, 8.96, 33.58], [-1.61, 4.56, 33.43], [3.8, 7.36, 33.1], [2.85, 10.19, 33.18], [0.73, 9.9, 32.75], [1.93, 3.61, 32.73], [-4.31, 8.1, 32.67], [-2.88, 9.07, 32.42], [0.75, 12.41, 31.95], [-0.72, 4.84, 31.95], [2.0, 5.38, 31.57], [-1.08, 1.77, 31.47], [2.17, 8.89, 30.85], [-2.32, 8.65, 30.82], [-0.11, 12.71, 30.42], [-1.48, 11.54, 30.52], [4.31, 7.09, 30.33], [-1.86, 6.28, 30.75], [0.05, 7.19, 31.08], [1.35, 4.01, 30.08], [0.86, 8.17, 29.88], [0.81, 12.72, 28.95], [0.04, 9.61, 29.33], [-2.02, 10.04, 29.01], [-0.73, 2.64, 29.17], [-0.89, 5.59, 28.99], [0.13, 4.13, 28.84], [1.45, 7.42, 28.42], [2.72, 9.54, 28.06], [1.1, 4.52, 27.42]], "largest_force_eV_per_A": 0.019}, "notes_on_the_results": {"warnings": ["Bi₄Ge₃O₁₂'s bare levels, and so the dipole, are those of its partly filled plane, and may be far from a real surface's. So may the line-up, where the crystals hardly bond.", "The joined cell has rearranged, moving an atom of Bi in Bi₄Ge₃O₁₂ by 1.9 Å, and another search could end elsewhere.", "The comparison with measurements had no search of the whole zone, and took every spin–orbit shift from r²SCAN, so it doesn't test how the edges of Bi₄Ge₃O₁₂ are found here.", "Another pair of endings ties with the first, in this ranking or in the potential's alone, so its values could have come first."], "why_null": "Values of work_of_separation_J_per_m2, interface_dipole_eV and other_endings that aren't known to be sound are left out."}, "run_times": ["structure search with the learned potential PET-MAD and D3 (215 atoms): 1,072 s on 16 vCPUs (AMD EPYC).", "r²SCAN+rVV10 potentials and edges of a bulk crystal in our DFT code, 2 runs (20 to 38 atoms): 9 to 28 s each on 16 vCPUs (AMD EPYC).", "HSE06 band edges of a bulk crystal in our DFT code, 2 runs (20 to 38 atoms): 7 to 45 s each on 60 vCPUs (AMD EPYC).", "r²SCAN+rVV10 relaxation of a slab in our DFT code, 5 runs (95 to 215 atoms): 65 to 1,013 s each on 16 vCPUs (AMD EPYC, Intel Xeon).", "r²SCAN+rVV10 single point of a slab in our DFT code, 2 runs (215 atoms): 326 to 374 s each on 60 vCPUs (Intel Xeon).", "r²SCAN+rVV10 single point of a slab in our DFT code, 3 runs (95 to 120 atoms): 274 to 376 s each on 16 vCPUs (Intel Xeon).", "HSE06 band edges of Y₃GaO₆, at listed points and over the zone, in our DFT code (20 atoms): 13 s on 16 vCPUs (AMD EPYC).", "HSE06 band edges of Bi₄Ge₃O₁₂, at listed points and over the zone, in our DFT code (38 atoms): 43 s on 16 vCPUs (AMD EPYC).", "HSE06 band edges of Bi₄Ge₃O₁₂ over the zone, without and with spin–orbit coupling, each started from r²SCAN, in our DFT code (38 atoms): 4,048 s on 16 vCPUs (Intel Xeon)."]}